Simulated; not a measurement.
{"subject": "Segregation of C to the Σ9 (114)[1-10] symmetric tilt boundary of W (bcc)", "series": ["Guests at the Σ9 (114)[1-10] symmetric tilt boundary of W (bcc), in which the guest changes", "C at the grain boundaries of W (bcc), in which the boundary changes", "C at the Σ9 (114)[1-10] symmetric tilt boundary of bcc metals, in which the host changes"], "method": "Plane-wave PAW r²SCAN, at a cutoff of 390 eV, with no spin–orbit coupling, zero-point energy or entropy. The periodic cell has 136 sites and one guest for every 0.85 nm² of the boundary, 9.0 Å from its images. Its size is fixed, and its second boundary, whose atoms are held, is 13.0 Å away. The learned potential PET-MAD proposed forms at the boundary from 68 starts. r²SCAN relaxed 7 of those forms, mostly the likeliest to be lowest. The perfect crystal, in a cell of 128 sites, was searched likewise. The starts had the guest both on sites and in holes, and an atom that it replaces goes to the perfect crystal. A guest beside a vacancy wasn't tried, and a large one may lie lower there. Relaxations ran to 0.015 eV/Å, looser than the program's default, on 4 k-points with a Gaussian smearing of 0.25 eV. Each energy is a single point on 24 k-points, at a smearing of 0.15 eV, with a search for lower electronic states, extrapolated to no smearing. In those the program solves a few k-points and interpolates to the rest, which isn't its default, and the search's trials take a coarser mesh. The other cells' meshes are about as dense. The other methods are such single points on r²SCAN's lowest structures, scaled to their own volume of W: PBEsol (390 eV, lengths × 0.9952) and RPBE (390 eV, lengths × 1.0091). Neighbours are an element's atoms up to 1.25 times as far as its nearest. A segregation energy is a form's energy less that of the guest's lowest form in the perfect crystal, so a negative one means that the boundary binds it. Whether the guest would dissolve or precipitate isn't tested.", "known_errors": "In our tests on 14 cases in metals, twice the area moved the lowest segregation energy by 0.04 eV on average (6% of the mean size, and at most 0.20 eV), and the change in the work of separation by 0.05 eV on average (5% of the mean size, and at most 0.39 eV). Harder searches on other potentials found a form over 0.05 eV lower, in the bulk or at the boundary, in none of 40 random cases, and on the faces in 1 of 40.", "lab_check": "This sort missed its lab check, of segregation energies in metals. Differences between guests' enthalpies in one metal were off by 0.43 eV, or 139% of their measured size. The median of three of our higher-energy boundaries stood for a polycrystal. Ours is the lowest site's energy at 0 K, while a measurement is made hot, and averages over many sites.", "clean_boundary": {"method": "r²SCAN", "crystal": "bcc", "sigma": 9, "disorientation_deg": 38.94, "energy_J_m2": 2.654, "excess_volume_A": 0.35, "work_of_separation_J_m2": 5.47, "roomiest_hole_radius_A": 2.22, "roomiest_hole_radius_in_the_bulk_A": 1.77, "repeat_in_coincidence_cells": 1, "found_by": "A search of 4,197 trials on interatomic potentials, ranked by the learned PET-MAD, varied the grains' slide, the boundary's number of atoms and its repeat, at the crystal's composition. r²SCAN relaxed the lowest candidates, and this is the lowest of those that ended soundly, or the simplest that ties with it."}, "in_the_perfect_crystal": [{"form": "interstitial", "r²SCAN": {"nearest_site_of_the_clean_cell_A": 1.58, "guest_to_neighbours_A": {"W": [1.93, 1.93, 2.2, 2.2, 2.2, 2.2]}, "guest_Voronoi_volume_A3": 9.3, "largest_move_of_the_host_A": 0.35, "guest_Bader_charge_e": -1.72}}, {"form": "in place of W", "r²SCAN": {"site_without_the_guest": {"neighbours": "14 W at a mean 2.92 Å", "Voronoi_volume_A3": 15.9}, "guest_off_that_site_A": 1.31, "guest_to_neighbours_A": {"W": [2.12, 2.14, 2.14, 2.14, 2.14]}, "guest_Voronoi_volume_A3": 13.2, "largest_move_of_the_host_A": 0.26, "guest_Bader_charge_e": -1.48, "above_the_lowest_eV": 1.44}}], "at_the_boundary": [{"form": "interstitial, on the plane", "such_places_per_nm2": 4.69, "r²SCAN": {"nearest_site_of_the_clean_cell_A": 2.14, "guest_to_neighbours_A": {"W": [2.19, 2.19, 2.24, 2.25, 2.25, 2.3, 2.34]}, "guest_Voronoi_volume_A3": 10.4, "largest_move_of_the_host_A": 0.14, "guest_Bader_charge_e": -1.65, "segregation_energy_eV": -3.21}}, {"form": "interstitial, 1.6 Å from the plane", "such_places_per_nm2": 4.69, "r²SCAN": {"nearest_site_of_the_clean_cell_A": 1.93, "guest_to_neighbours_A": {"W": [2.07, 2.1, 2.19, 2.22, 2.24, 2.24]}, "guest_Voronoi_volume_A3": 10.5, "largest_move_of_the_host_A": 0.17, "guest_Bader_charge_e": -1.65, "segregation_energy_eV": -2.52}}, {"form": "interstitial, 1.8 Å from the plane", "such_places_per_nm2": 4.69, "r²SCAN": {"nearest_site_of_the_clean_cell_A": 1.5, "guest_to_neighbours_A": {"W": [2.06, 2.1, 2.18, 2.2, 2.23, 2.23]}, "guest_Voronoi_volume_A3": 10.4, "largest_move_of_the_host_A": 0.58, "guest_Bader_charge_e": -1.67, "segregation_energy_eV": -2.49}}, {"form": "interstitial, 0.9 Å from the plane", "such_places_per_nm2": 9.39, "r²SCAN": {"nearest_site_of_the_clean_cell_A": 1.58, "guest_to_neighbours_A": {"W": [2.02, 2.04, 2.12, 2.13, 2.31]}, "guest_Voronoi_volume_A3": 11.4, "largest_move_of_the_host_A": 0.72, "guest_Bader_charge_e": -1.57, "segregation_energy_eV": -2.17}}, {"form": "interstitial, 0.8 Å from the plane", "such_places_per_nm2": 9.39, "r²SCAN": {"nearest_site_of_the_clean_cell_A": 1.64, "guest_to_neighbours_A": {"W": [2.02, 2.05, 2.12, 2.14, 2.28]}, "guest_Voronoi_volume_A3": 11.5, "largest_move_of_the_host_A": 0.42, "guest_Bader_charge_e": -1.56, "segregation_energy_eV": -2.16}}, {"form": "interstitial, 1.6 Å from the plane", "such_places_per_nm2": 9.39, "r²SCAN": {"nearest_site_of_the_clean_cell_A": 1.6, "guest_to_neighbours_A": {"W": [1.97, 1.98, 2.09, 2.13, 2.42]}, "guest_Voronoi_volume_A3": 10.8, "largest_move_of_the_host_A": 0.38, "guest_Bader_charge_e": -1.62, "segregation_energy_eV": -1.31}}], "lowest_form": {"segregation_energy_eV": {"r²SCAN": -3.21, "PBEsol": -3.19, "RPBE": -2.9}, "agreement": "The methods agree on the sign. In r²SCAN, PBEsol and RPBE the boundary binds the guest. They span 0.31 eV, or 10% of the largest."}, "cohesion": {"method": "The cell is parted at the weakest cut that was found for the clean boundary (others may be as weak) by 13 Å of vacuum, with a dipole correction, and relaxed. The change in the work of separation is the guest's energy on the faces less that in its lowest form at the boundary (Rice and Wang's measure), so a positive one strengthens it and a negative one embrittles it. This is ideal brittle parting, with no plasticity, and it matters only as far as the guest gathers there. r²SCAN relaxed 3 of the potential's forms on the faces.", "lab_check": "This sort passed its lab check, of the sign of a guest's effect on cohesion in metals. Most of those measurements are loose, and the size of the change is unchecked.", "with_the_guest_in_its_lowest_form_on_or_just_under_either_face": {"form": "in place of W, 0.8 Å beneath the outermost plane of a face, though open to the vacuum", "r²SCAN": {"site_without_the_guest": {"neighbours": "5 W at a mean 2.68 Å"}, "guest_off_that_site_A": 0.91, "guest_to_neighbours_A": {"W": [2.09, 2.21, 2.21, 2.21, 2.22]}, "largest_move_of_the_host_A": 0.12, "guest_Bader_charge_e": -1.53, "change_in_work_function_eV": 0.0, "segregation_energy_eV": -3.19}, "change_in_work_of_separation_eV_per_guest": {"r²SCAN": 0.02, "PBEsol": 0.14, "RPBE": -0.01}, "at_this_coverage": {"r²SCAN": {"J_m2": 0.0, "percent_of_the_clean_work": 0.1}}, "agreement": "In PBEsol it raises the work of separation of the boundary. In r²SCAN and RPBE the value is within 0.05 eV of zero. They span 0.15 eV, or 107% of the largest."}, "with_the_guest_left_where_that_cut_finds_it": {"form": "added, in the outermost plane of a face", "r²SCAN": {"guest_to_neighbours_A": {"W": [2.12, 2.18, 2.18, 2.23, 2.25]}, "largest_move_of_the_host_A": 0.2, "guest_Bader_charge_e": -1.49, "change_in_work_function_eV": -0.03, "segregation_energy_eV": -2.89}, "change_in_work_of_separation_eV_per_guest": {"r²SCAN": 0.31, "PBEsol": 0.41, "RPBE": 0.28}, "at_this_coverage": {"r²SCAN": {"J_m2": 0.06, "percent_of_the_clean_work": 1.1}}, "agreement": "The methods agree on the sign. In r²SCAN, PBEsol and RPBE it raises the work of this parting, which isn't the easiest. They span 0.13 eV, or 32% of the largest."}}, "structure": {"about": "The lowest form at the boundary, relaxed in r²SCAN, in Å, from the guest outwards. The boundary is normal to z.", "cell": [[8.963, 0.0, 0.0], [0.0, 9.507, 0.0], [0.0, 0.0, 26.092]], "atoms": "C 0.00 0.00 0.00; W 2.18 0.10 0.17; W -2.18 0.10 0.18; W 0.00 0.68 2.13; W 0.00 2.25 -0.01; W 0.00 0.72 -2.13; W 0.00 -1.86 -1.36; W 0.00 -1.91 1.35; W 2.28 -2.55 -0.02; W -2.29 -2.55 -0.02; W 2.24 -1.35 -2.79; W -2.24 -1.35 -2.79; W -2.24 -1.40 2.78; W 2.24 -1.40 2.78; W -2.25 2.81 1.37; W 2.24 2.81 1.38; W 2.24 2.87 -1.38; W -2.24 2.87 -1.38; W -2.24 1.22 3.54; W 2.24 1.22 3.54; W 0.00 3.36 2.79; W 2.24 1.27 -3.54; W -2.24 1.27 -3.54; W 0.00 -0.83 -4.31; W 0.00 -0.89 4.30; W 0.00 3.42 -2.78; W 0.00 -4.55 0.25; W 0.00 -3.49 -3.55; W 4.48 0.66 2.07; W 4.48 0.70 -2.11; W 0.00 -3.54 3.53; W 4.48 2.24 -0.01; W 4.48 -1.89 -1.39; W 4.48 -1.94 1.37; W 2.24 -4.06 -2.11; W -2.24 -4.06 -2.11; W -2.24 -4.10 2.06; W 2.24 -4.10 2.06; W 0.00 1.75 5.03; W 0.00 1.82 -5.05; W 2.24 3.87 4.30; W 2.24 -0.37 5.77; W -2.24 3.87 4.30; W -2.24 -0.37 5.77; W 2.24 -0.30 -5.79; W -2.24 -0.30 -5.79; W 2.24 3.93 -4.31; W -2.24 3.93 -4.31; W 4.48 3.35 2.79; W 2.24 -2.94 -5.05; W -2.24 -2.94 -5.05; W 4.48 -0.82 -4.31; W 2.24 -3.00 5.02; W 4.48 -0.88 4.29; W -2.24 -3.00 5.02; W 4.48 3.41 -2.77; W 4.48 -4.59 0.22; W 4.48 -3.48 -3.55; W -4.48 -3.54 3.53; W -4.48 1.75 5.03; W 0.00 -2.41 -6.53; W 0.00 -2.48 6.53; W 4.48 1.82 -5.05; W 0.00 4.39 5.77; W 2.24 2.27 6.53; W -2.24 2.27 6.53; W 0.00 0.16 7.28; W 0.00 0.23 -7.28; W 2.24 2.34 -6.53; W -2.24 2.34 -6.53; W 0.00 4.45 -5.78; W 4.48 -2.41 -6.53; W 4.48 -2.48 6.52; W 0.00 2.79 8.01; W 4.48 4.39 5.77; W 0.00 2.87 -8.03; W 4.48 0.16 7.27; W 2.24 -1.96 8.01; W -2.24 -1.96 8.01; W 2.24 -1.88 -8.03; W -2.24 -1.88 -8.03; W 4.48 0.23 -7.28; W 4.48 4.45 -5.78; W 2.24 -4.52 -7.28; W -2.24 -4.52 -7.28; W 2.24 -4.59 7.27; W -2.24 -4.59 7.27; W 2.24 0.67 8.75; W -2.24 0.67 8.75; W 2.24 0.75 -8.76; W -2.24 0.75 -8.76; W 4.48 2.79 8.01; W 0.00 -1.35 -9.52; W 0.00 -1.42 9.51; W 0.00 -4.01 -8.76; W 4.48 2.87 -8.03; W 0.00 -4.08 8.75; W 2.24 3.33 9.51; W -2.24 3.33 9.52; W 0.00 1.28 -10.26; W 0.00 1.20 10.28; W 2.24 3.41 -9.52; W -2.24 3.41 -9.52; W 4.48 -1.35 -9.52; W 4.48 -1.42 9.51; W 4.48 -4.01 -8.76; W 4.48 -4.08 8.75; W 2.24 -3.48 -10.26; W -2.24 -3.48 -10.26; W 2.24 -3.56 10.28; W -2.24 -3.56 10.28; W 2.24 -0.85 10.95; W -2.24 -0.85 10.95; W 2.24 -0.78 -11.01; W -2.24 -0.78 -11.01; W 4.48 1.28 -10.26; W 4.48 1.20 10.28; W 0.00 3.91 10.95; W 0.00 3.97 -11.01; W 2.24 1.73 11.66; W -2.24 1.73 11.66; W 2.24 1.82 -11.67; W -2.24 1.82 -11.67; W 0.00 -2.94 -11.67; W 0.00 -3.02 11.66; W 4.48 3.91 10.95; W 4.48 3.97 -11.01; W 0.00 -0.32 -12.77; W 4.48 -2.94 -11.67; W 4.48 -3.02 11.66; W 0.00 2.35 13.02; W 2.24 -2.40 13.02; W -2.24 -2.40 13.02; W 4.48 -0.32 -12.77; W 2.24 4.44 -12.77; W -2.24 4.44 -12.77; W 4.48 2.35 13.02"}, "run_times": ["relaxations with the learned potential PET-MAD, which propose the guest's sites, 3 runs (128 to 136 atoms): 58 to 188 s each on 16 vCPUs (AMD EPYC).", "r²SCAN relaxation, 21 runs (128 to 137 atoms): 101 to 2,181 s each on 8 vCPUs (AMD EPYC, Intel Xeon).", "r²SCAN single point, with a search for lower electronic states, in the DFT code, 4 runs (128 to 137 atoms): 259 to 2,661 s each on 16 vCPUs (AMD EPYC, Intel Xeon).", "r²SCAN single point, with a search for lower electronic states, in the DFT code, 6 runs (128 to 137 atoms): 32 to 42 s each on one H200.", "PBEsol stresses of the perfect crystal, for its lattice, in the DFT code (1 atoms): 4 s on 16 vCPUs (AMD EPYC).", "PBEsol single point, with a search for lower electronic states, in the DFT code, 2 runs (129 to 137 atoms): 13 to 22 s each on one H100.", "PBEsol single point, with a search for lower electronic states, in the DFT code, 2 runs (128 to 136 atoms): 15 to 26 s each on one H200.", "RPBE stresses of the perfect crystal, for its lattice, in the DFT code (1 atoms): 5 s on 16 vCPUs (AMD EPYC).", "RPBE single point, with a search for lower electronic states, in the DFT code, 4 runs (128 to 137 atoms): 14 to 29 s each on one H200.", "r²SCAN single point, with a search for lower electronic states, in the DFT code, 4 runs (136 to 137 atoms): 36 to 82 s each on one H100.", "PBEsol single point, with a search for lower electronic states, in the DFT code, 3 runs (136 to 137 atoms): 550 to 665 s each on 16 vCPUs (AMD EPYC, AMD EPYC 9R45).", "RPBE single point, with a search for lower electronic states, in the DFT code, 2 runs (136 atoms): 527 to 937 s each on 16 vCPUs (AMD EPYC, Intel Xeon 6975P-C).", "RPBE single point, with a search for lower electronic states, in the DFT code (137 atoms): 33 s on one H100."]}